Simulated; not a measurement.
{"formula": "URh6Pb", "space_group": "P4/mmm", "property": "electric field gradients and quadrupole couplings", "method": {"name": "r²SCAN", "program": "dft", "known_error": "In our tests on 74 crystals, 83 quadrupole couplings of various elements lay typically 10% from the measured ones, and within 25% four times in five, though small ones can be far off."}, "notes": ["The gradients are for atoms at rest. Vzz is the tensor's principal value of largest size. A site's number counts its element's sites in the structure's order.", "Spin–orbit coupling is left out, which can move the gradients at and beside U and Pb. In our tests it moved some heavy elements' by next to nothing, and Bi's in Bi₂Se₃ by over half.", "We haven't compared a gradient at Pb with measurement, so the known error doesn't cover it.", "The remaining notes are on the crystal's structure and ground state.", "DFT can miss strong correlation in the 5f bands of uranium, so the real states at the Fermi level may be quite different."], "caution": "Some of these results are doubtful; see the notes after them.", "structure": {"cell": {"a": 3.999, "c": 7.953}, "sites": [["U", "1a", 0, 0, 0], ["Rh", "1c", 0.5, 0.5, 0], ["Rh", "1d", 0.5, 0.5, 0.5], ["Rh", "4i", 0, 0.5, 0.2397], ["Pb", "1b", 0, 0, 0.5]], "relaxed_in": "r²SCAN", "starting_structure": "a guess, made by putting other elements into another crystal's structure, and relaxing or resizing it with learned potentials"}, "values": {"sites": {"U": {"Vzz_1e21_V_per_m2": null}, "Rh1": {"Vzz_1e21_V_per_m2": -8.65, "asymmetry": 0.0}, "Rh2": {"Vzz_1e21_V_per_m2": -4.97, "asymmetry": 0.0}, "Rh3": {"Vzz_1e21_V_per_m2": -7.4, "asymmetry": 0.05}, "Pb": {"Vzz_1e21_V_per_m2": 6.5, "asymmetry": 0.0, "Vzz_axis": "along c"}}}, "ground_state": {"method": "r²SCAN", "program": "dft", "energy_above_hull_meV_per_atom": 0, "magnetic_order": "none"}, "notes_on_the_results": {"notes": ["In 10²¹ V/m², Vzz comes out as +4.9 (asymmetry 0.00) at U. That isn't given as a value, since the f shell may be partly filled, and this calculation can't be relied on for which of its orbitals are filled.", "By Löwdin's projections, Pb's p orbital along the axis of Vzz holds 0.83 electrons, and the two across it 0.84 each on average. These counts move charge from anions to cations, so they compare only between sites with like neighbours, and to about 0.03 electron. In our tests an imbalance of under 0.2 electron followed the gradient poorly.", "At Rh1, Rh2 and Rh3, a coarser mesh of k-points may change the gradient by up to a quarter, or by 0.04 × 10²¹ V/m² where it is small."]}, "run_times": {"this_property": ["r²SCAN single point with electric field gradients (8 atoms, 3,150 k-points): 42 s on 16 vCPUs (Intel Xeon).", "r²SCAN single point with electric field gradients (8 atoms, 1,440 k-points): 25 s on 4 vCPUs (AMD EPYC).", "r²SCAN single point (8 atoms, 648 k-points): 16 s on 4 vCPUs (AMD EPYC).", "Together these used 14 vCPU-minutes."]}}